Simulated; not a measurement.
{"formula": "Ca2Ag6P5", "space_group": "I4/mmm", "property": "Bader charges", "method": {"name": "r²SCAN, with Bader's analysis of the density", "program": "our DFT code", "known_error": "In our tests on over 100 crystals, our DFT code's and VASP's mean charges of an element differed by 0.01 e in the median, and by about 0.3 e at most, in perchlorates, where our DFT code's match a calculation with all the electrons."}, "notes": ["Sites are numbered by element in the order of the structure's list, and are given only where an element's atoms differ by 0.05 e or more.", "A Bader charge is not an oxidation state: in a salt it's usually smaller, and in an alloy it also counts how the atoms share the space.", "Our own script averages the atoms' charges, and gives any maximum of the density on a bond between two like atoms of a non-metal or metalloid to those atoms.", "Electrons between the atoms, as in an electride, count as an atom's unless the density has a maximum there."], "structure": {"cell": {"a": 4.227, "c": 27.632}, "sites": [["Ca", "4e", 0, 0, 0.1499], ["Ag", "4d", 0, 0.5, 0.25], ["Ag", "8g", 0, 0.5, 0.056], ["P", "2a", 0, 0, 0], ["P", "4e", 0, 0, 0.3061], ["P", "4e", 0, 0, 0.3858]], "relaxed_in": "r²SCAN", "starting_structure": "a guess, made by putting other elements into another crystal's structure, and relaxing or resizing it with learned potentials"}, "values": {"mean_charges_e": {"Ca": 1.47, "Ag": 0.1, "P": -0.72}, "charges_of_unlike_sites_e": {"Ag1": 0.05, "Ag2": 0.13, "P1": -0.59, "P2": -0.73, "P3": -0.76}, "mean_basin_volumes_Å3": {"Ca": 14.1, "Ag": 18.8, "P": 21.1}}, "ground_state": {"method": "r²SCAN", "program": "our DFT code", "energy_above_hull_meV_per_atom": 117, "magnetic_order": "none"}, "run_times": {"this_property": ["Our DFT code, r²SCAN single point with Bader charges (13 atoms, 400 k-points): 22 s on 4 vCPUs (AMD EPYC)."]}}